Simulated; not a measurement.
{"formula": "La2PtGa8", "space_group": "P4/mmm", "property": "plasma frequency and Fermi velocity", "method": {"name": "r²SCAN", "program": "The DFT code and BoltzTraP2 26.3.1", "known_error": "In our tests on 28 metals, its plasma frequencies missed the measured ones by 13% in the median and were mostly too high, most of all in the magnets Fe and FeSn, at 1.7 and 2.6 times the measured."}, "notes": ["BoltzTraP2 interpolated the bands from 10695 irreducible k-points. The sums over the Fermi surface are at 300 K, without spin–orbit coupling. The plasma frequency is Drude's, unscreened. All electrons are taken to have one mean free path λ, which isn't calculated. Correlations that make electrons heavier are left out."], "structure": {"cell": {"a": 4.433, "c": 11.518}, "sites": [["La", "2g", 0, 0, 0.305], ["Pt", "1a", 0, 0, 0], ["Ga", "2e", 0, 0.5, 0.5], ["Ga", "2h", 0.5, 0.5, 0.2914], ["Ga", "4i", 0, 0.5, 0.1181]], "relaxed_in": "r²SCAN", "starting_structure": "a guess, made by putting other elements into a structure that a learned potential had relaxed, and scaling its cell"}, "values": {"plasma_frequency_eV": 4.49, "rms_fermi_velocity_1e5_m_per_s": 6.81, "resistivity_times_mean_free_path_1e-16_ohm_m2": 17.4, "lowest_plasma_frequency_eV": 2.93, "highest_plasma_frequency_eV": 5.1, "resistivity_times_mean_free_path_along_best_axis_1e-16_ohm_m2": 13.7, "resistivity_times_mean_free_path_along_worst_axis_1e-16_ohm_m2": 37.2}, "ground_state": {"method": "r²SCAN", "program": "dft", "energy_above_hull_meV_per_atom": 157, "magnetic_order": "none"}, "notes_on_the_results": {"notes": ["The plasma frequency is 5.10 eV in the ab plane and 2.93 along c, with a root mean square of 4.49. On their own k-mesh, these sums have 0.34 states per eV and atom at the Fermi level.", "The resistivity times λ is 13.7 × 10⁻¹⁶ Ω m² in the ab plane and 37.2 along c, with a harmonic mean of 17.4."]}, "run_times": {"this_property": ["r²SCAN single point with band energies (11 atoms, 196 k-points, bands at 45 k-points): 19 s on 4 vCPUs (AMD EPYC).", "r²SCAN single point with band energies, 18 runs (11 atoms, 196 k-points): from 10 s (bands at 105 k-points) to 55 s (bands at 1,783 k-points) on 16 vCPUs (AMD EPYC), summing to 10 min.", "BoltzTraP2, band interpolation and Boltzmann transport, 5 runs (11 atoms): from 4 s (6 bands, 45 irreducible k-points) to 15 s (6 bands, 1,440 irreducible k-points) on 4 vCPUs (Intel Xeon), summing to 36 s.", "BoltzTraP2, band interpolation and Boltzmann transport, 2 runs (11 atoms, 6 bands): 92 s (3,927 irreducible k-points) and 9.0 min (10,695 irreducible k-points) on 32 vCPUs.", "Together these used 8.3 vCPU-hours."]}}